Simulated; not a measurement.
{"material": "R-3m KLaTe₂(01-12) on I-42m Zr₃GeO₈(101)", "family": "junctions of semiconductors and insulators", "design": {"substrate": "Zr3GeO8", "film": "KLaTe2", "fit": 1}, "method": "One abrupt interface between two stoichiometric slabs in vacuum, at 0 K, with the film strained to the substrate. Indices are on the axes of each space group's standard setting. Each crystal was relaxed beforehand in r²SCAN+rVV10 in VASP. The learned potential PET-MAD ranked its faces and endings, and with D3 chose the arrangement, and but for magnetic metals and some other magnets set the film's thinning and inner displacements and each slab's far face, which DFT holds as they are. r²SCAN+rVV10 in our DFT code (PAW, 480 eV, dipole correction) relaxed up to 6 Å on each side of the interface, and the same atoms of each slab alone, for up to three pairs of endings. The values are those of the pair with the highest work of separation less the cost of its two cuts, which is the potential's less what the bare slabs gain in DFT. A further search with PET-MAD and D3 then tried the pairs of endings for which the first had kept no abrupt placing, and kept the lowest abrupt one or, failing that, the lowest that reacts. Its best pair of endings was relaxed in the same way, with its next if that was within 0.5 J/m², unless the potential put them over 1.5 J/m² behind the first search's best. They're ranked against single points of the first search's leading pair on that build, whose relaxed bare film they use where they share it. In that ranking the cuts' costs are from the bare slabs' DFT energies. Any lead of under 0.4 J/m² then counts as a tie, as does one against a further pair that rests on the cost of a slab whose two faces are unlike. Band edges are those of the unstrained bulk crystals in HSE06, plus any spin–orbit shift, lined up by the atoms' potentials in each slab's middle, and followed to the interface along any field there. The spin–orbit shifts of Zr₃GeO₈ and KLaTe₂ are from r²SCAN in VASP.", "check_against_measurements": {"summary": "The valence offsets were compared with published measurements on 103 pairs, whatever face was measured, and the conduction offsets on 40, many of them derived from measured gaps. They were 0.91 and 0.93 eV off (root mean square). Half of the valence offsets were within 0.38 eV, but 19 missed by over 1 eV, and the worst by 3.9 eV. Sorted afterwards, those with a face that is said to be made neutral by a partly filled plane, or with a warning of a field, did no better than predicting no change, and those with a gap of over 6 eV were about 1.2 eV off. The work and the dipole are unchecked. About a fifth of the library was added after this comparison: most of its magnets, ordered alloys and semimetals, every crystal of over 24 atoms, and those with Pr, Nd or a noble gas.", "properties": {"valence offset": {"bar": "missed, with a mean error in a change of 0.92 eV, against a bar of 0.35 and 1.76 for predicting no change", "least_change_taken_as_resolved": "0.95 eV"}, "conduction offset": {"bar": "missed, with a mean error in a change of 0.70 eV, against a bar of 0.35 and 1.42 for predicting no change", "least_change_taken_as_resolved": "0.95 eV"}}}, "known_limit": "Our DFT code often warns that a k-mesh, which is shifted off Γ, lacks the crystal's symmetry. For 107 bulk crystals with that warning, the HSE06 gaps were within 0.1 eV of VASP's. Its effect on the slabs is untested.", "warnings": ["Nothing tests how far the two crystals would react in time, or whether this interface could be grown. Other faces, endings or oxygen contents can give very different values."], "caution": "Some of these results are doubtful; see the notes after them.", "substrate": {"formula": "Zr3GeO8", "space_group": "I-42m", "lattice_lengths_A": [5.009, 5.009, 10.454], "face": "(101)", "cells_in_the_ending": 1, "outer_planes_before_relaxing": "ZrO, O₂ at 0.8 Å, Ge at 1.4 Å, O₂ at 2.0 Å", "on_the_relaxed_bare_face": "each element's outermost atom lies at a depth of 0.0 Å for O, 0.6 Å for Zr and 1.2 Å for Ge", "hse06_gap_eV": 5.72, "r2scan_rvv10_gap_without_spin_orbit_coupling_eV": 4.57, "spin_orbit_coupling_included": true, "bare_ionisation_energy_eV": 7.25, "bare_electron_affinity_eV": 1.54}, "film": {"formula": "KLaTe2", "space_group": "R-3m", "lattice_lengths_A": [4.692, 4.692, 24.261], "face": "(01-12)", "cells_in_the_ending": 1, "outer_planes_before_relaxing": "Te, KLa at 1.8 Å (the cut goes through a plane of Te₂, and leaves it partly filled, with Te)", "on_the_relaxed_bare_face": "each element's outermost atom lies at a depth of 0.0 Å for Te, 1.7 Å for K and 1.8 Å for La", "note": "The lattice lengths are the unstrained crystal's, and the bare levels the strained film's.", "hse06_gap_eV": 1.96, "r2scan_rvv10_gap_without_spin_orbit_coupling_eV": 1.92, "spin_orbit_coupling_included": true, "bare_ionisation_energy_eV": 5.97, "bare_electron_affinity_eV": 4.01}, "fit": "3 cells of KLaTe₂(01-12) on 4 of Zr₃GeO₈(101), with [2-201] along [1-3-1], in 116.1 Å² and 252 atoms; the film is strained by −0.3% and −2.9% in the plane and +1.4% along its normal", "values": {"valence_offset_eV": 3.18, "conduction_offset_eV": -0.58, "work_of_separation_J_per_m2": 1.0, "shortest_distance_across_A": 2.35, "interface_dipole_eV": 1.9, "alignment": "straddling (type I), with the lower conduction edge in KLaTe₂ and the higher valence edge in KLaTe₂"}, "standard_errors": {"work_of_separation_J_per_m2": 0.12, "valence_offset_eV": 0.32, "conduction_offset_eV": 0.32, "interface_dipole_eV": 0.29, "shortest_distance_across_A": 0.08}, "definitions": {"valence_offset_eV": "The film's valence edge less the substrate's.", "conduction_offset_eV": "The film's conduction edge less the substrate's.", "work_of_separation_J_per_m2": "The energy to part the interface into two relaxed slabs, with the film still strained.", "shortest_distance_across_A": "The shortest distance between an atom of the substrate and one of the film.", "interface_dipole_eV": "How far joining raises the film's levels against the substrate's, from where a common vacuum level puts them.", "standard_errors": "Rough allowances for tied endings, a field in a slab, charge in r²SCAN's bands or a semimetal's gap on the k-mesh. They aren't statistical, and leave out the method's own error."}, "search": ["the learned potential PET-MAD, with D3's dispersion, relaxed 48 placings of 3 pairs of endings in its first search and 32 more in its further one, and has a work of separation of 1.14 J/m² for the reported placing", "Zr₃GeO₈ ends, before relaxing and in one cell of its face, in ZrO, O₂ at 0.8 Å, Ge at 1.4 Å, O₂ at 2.0 Å", "KLaTe₂ ends, before relaxing and in one cell of its face, in Te, KLa at 1.8 Å (the cut goes through a plane of Te₂, and leaves it partly filled, with Te)"], "other_endings": ["in the same functional, on the earlier build, with Zr₃GeO₈ ending in O, ZrO at 0.6 Å, ZrO at 1.5 Å, O at 1.8 Å (the cut goes through a plane of O₂, and leaves it partly filled, with O), which ranks 0.03 J/m² behind: valence offset +3.83 eV, conduction offset +0.07 eV, dipole +2.40 eV and work of separation 1.16 J/m², with a bare ionisation energy of 7.41 eV for Zr₃GeO₈ and La–O nearest across (its joined cell's furthest atom, of O, moved 2.87 Å; less sure, for a rearranged joined cell and the start of a reaction or of mixing)", "in the same functional, on the earlier build, with Zr₃GeO₈ ending in ZrO, O at 0.3 Å, ZrO at 1.2 Å, O₂ at 1.8 Å, which ranks 0.27 J/m² behind: valence offset +2.79 eV, conduction offset −0.97 eV, dipole +1.32 eV and work of separation 0.76 J/m², with a bare ionisation energy of 7.44 eV for Zr₃GeO₈ and La–O nearest across (its joined cell's furthest atom, of K, moved 2.49 Å; less sure, for a rearranged joined cell)"], "bonding": "shortest distance across 2.35 Å (La–O, the film's atom first); contacts within 1.17 times their covalent radii and 0.7 Å of both atoms' shortest: La–O 4.3 per nm² at 2.35–2.80 Å, K–O 4.3 per nm² at 2.56–3.00 Å, Te–Zr 3.4 per nm² at 2.80–3.02 Å", "structure": {"cell_A": [[7.513, 5.796, 0.0], [-5.009, 11.592, 0.0], [0.0, 0.0, 51.2]], "symbols": "O Zr O O Zr O O Ge O O Zr O O Zr O O Zr O O Ge O O Zr O O Zr O O Zr O O Ge O O Zr O O Zr O O Zr O O Ge O O Zr O O Zr O O Zr O O Ge O O Zr O O Zr O O Zr O O Ge O O Zr O O Zr O O Zr O O Ge O O Zr O O Zr O O Zr O O Ge O O Zr O O Zr O O Zr O O Ge O O Zr O O Zr O O Zr O O Ge O O Zr O O Zr O O Zr O O Ge O O Zr O O Zr O O Zr O O Ge O O Zr O O Zr O O Zr O O Ge O O Zr O O Zr O O Zr O O Ge O O Zr O O Zr O O Zr O O Ge O O Zr O O Zr O O Zr O O Ge O O Zr O Te K La Te Te K La Te Te K La Te Te K La Te Te K La Te Te K La Te Te K La Te Te K La Te Te K La Te Te K La Te Te K La Te Te K La Te Te K La Te Te K La Te Te K La Te", "substrate_atoms": 192, "positions_from_the_learned_potential_A": [[-1.04, 7.32, 6.74], [2.79, 8.81, 7.4], [3.45, 10.64, 7.07], [1.18, 10.21, 8.08], [-0.04, 6.25, 8.11], [1.57, 7.55, 8.57], [-1.07, 8.64, 9.03], [0.1, 9.93, 9.43], [3.98, 11.16, 9.99], [-0.98, 6.18, 10.0], [2.49, 7.44, 10.51], [1.12, 9.4, 10.76], [3.47, 8.96, 11.54], [2.52, 10.9, 11.67], [0.98, 7.02, 11.82], [-1.44, 6.56, 12.54], [-0.0, 8.54, 12.78], [1.52, 9.82, 13.26], [3.94, 10.67, 13.35], [2.5, 6.18, 13.91], [1.44, 7.49, 14.47], [-0.99, 8.34, 14.56], [2.5, 9.62, 15.04], [-1.44, 5.8, 15.28], [3.49, 11.14, 16.0], [0.0, 7.26, 16.17], [0.99, 9.19, 16.34], [3.57, 8.73, 17.06], [-0.0, 10.7, 17.3], [-0.99, 6.19, 17.78], [1.44, 7.04, 17.87], [2.5, 8.35, 18.43], [1.45, 9.65, 19.03], [4.02, 10.54, 19.15], [-0.0, 6.02, 19.53], [-1.4, 7.93, 19.75], [0.98, 7.52, 20.63], [0.01, 9.47, 20.7], [1.0, 11.38, 20.92], [3.64, 10.91, 21.75], [2.56, 6.91, 21.79], [-1.09, 8.41, 22.18], [1.25, 9.46, 22.65], [2.62, 10.51, 23.16], [-0.76, 6.13, 23.54], [1.75, 7.02, 23.59], [0.11, 8.06, 23.79], [3.56, 9.77, 24.52], [1.46, 13.12, 6.74], [-2.21, 8.81, 7.4], [-1.56, 10.64, 7.07], [-3.82, 10.21, 8.08], [2.46, 12.05, 8.11], [4.07, 13.35, 8.57], [1.43, 14.44, 9.03], [2.61, 15.73, 9.43], [-1.03, 11.16, 9.99], [1.53, 11.98, 10.0], [-2.52, 7.44, 10.51], [-3.89, 9.4, 10.76], [-1.54, 8.96, 11.54], [-2.49, 10.9, 11.67], [3.49, 12.82, 11.82], [1.07, 12.36, 12.54], [2.5, 14.33, 12.78], [-3.49, 9.82, 13.26], [-1.07, 10.67, 13.35], [-2.5, 6.18, 13.91], [3.94, 13.28, 14.47], [1.52, 14.13, 14.56], [-2.5, 9.62, 15.04], [1.07, 11.59, 15.28], [-1.52, 11.14, 16.0], [2.5, 13.06, 16.17], [3.49, 14.98, 16.34], [-1.44, 8.73, 17.06], [2.5, 16.5, 17.3], [1.52, 11.99, 17.78], [3.94, 12.84, 17.87], [-2.5, 8.35, 18.43], [-3.55, 9.66, 19.02], [-0.97, 10.53, 19.14], [2.46, 11.84, 19.56], [1.17, 13.77, 19.71], [3.51, 13.32, 20.61], [2.5, 15.22, 20.67], [-3.97, 11.34, 20.9], [-1.42, 10.94, 21.71], [-2.47, 6.97, 21.82], [1.4, 14.16, 22.23], [-3.76, 9.36, 22.61], [-2.43, 10.46, 23.08], [1.72, 11.95, 23.71], [4.21, 12.8, 23.64], [2.58, 13.86, 23.87], [-1.33, 9.86, 24.32], [1.46, 1.52, 6.74], [0.29, 14.6, 7.4], [5.96, 4.84, 7.07], [3.69, 4.41, 8.08], [-2.55, 12.05, 8.11], [-0.93, 13.35, 8.57], [1.43, 2.84, 9.03], [2.61, 4.14, 9.43], [6.49, 5.36, 9.99], [-3.48, 11.98, 10.0], [-0.01, 13.24, 10.51], [3.62, 3.61, 10.76], [0.96, 14.76, 11.54], [5.02, 5.1, 11.67], [-1.52, 12.82, 11.82], [-3.94, 12.36, 12.54], [2.5, 2.74, 12.78], [4.02, 4.03, 13.26], [1.44, 16.47, 13.35], [0.0, 11.98, 13.91], [-1.07, 13.28, 14.47], [1.52, 2.54, 14.56], [-0.0, 15.42, 15.04], [-3.94, 11.59, 15.28], [5.99, 5.34, 16.0], [-2.5, 13.06, 16.17], [3.49, 3.39, 16.34], [1.07, 14.53, 17.06], [2.5, 4.91, 17.3], [-3.49, 11.99, 17.78], [-1.07, 12.84, 17.87], [-0.0, 14.14, 18.43], [3.95, 3.85, 18.98], [1.54, 16.33, 19.13], [-2.5, 11.82, 19.54], [1.08, 2.14, 19.78], [-1.45, 13.32, 20.59], [2.51, 3.6, 20.67], [3.56, 5.44, 20.82], [6.18, 5.07, 21.68], [-0.06, 12.77, 22.0], [1.49, 2.41, 22.22], [3.76, 3.49, 22.64], [5.08, 4.63, 23.01], [-3.38, 11.83, 23.8], [-0.89, 12.82, 23.86], [2.42, 2.27, 23.97], [1.05, 15.69, 24.39], [3.97, 7.32, 6.74], [0.29, 3.01, 7.4], [0.95, 4.84, 7.07], [-1.32, 4.41, 8.08], [4.97, 6.25, 8.11], [6.58, 7.55, 8.57], [3.94, 8.64, 9.03], [5.11, 9.93, 9.43], [1.48, 5.36, 9.99], [4.03, 6.18, 10.0], [-0.01, 1.65, 10.51], [-1.39, 3.61, 10.76], [0.96, 3.16, 11.54], [0.01, 5.1, 11.67], [5.99, 7.02, 11.82], [3.57, 6.56, 12.54], [5.01, 8.54, 12.78], [-0.99, 4.03, 13.26], [1.44, 4.87, 13.35], [-0.0, 0.39, 13.91], [6.44, 7.49, 14.47], [4.02, 8.34, 14.56], [-0.0, 3.82, 15.04], [3.57, 5.8, 15.28], [0.99, 5.34, 16.0], [5.01, 7.26, 16.17], [5.99, 9.19, 16.34], [1.07, 2.93, 17.06], [5.01, 10.7, 17.3], [4.02, 6.19, 17.78], [6.44, 7.04, 17.87], [-0.0, 2.55, 18.43], [-1.07, 3.84, 19.01], [1.52, 4.71, 19.11], [5.0, 6.01, 19.51], [3.6, 7.91, 19.76], [5.97, 7.53, 20.62], [4.98, 9.46, 20.69], [-1.45, 5.5, 20.88], [1.15, 5.0, 21.67], [-0.05, 1.16, 21.82], [3.85, 8.44, 22.19], [-1.25, 3.53, 22.64], [0.11, 4.65, 23.07], [4.21, 6.15, 23.27], [6.68, 7.04, 23.76], [4.89, 8.02, 23.84], [1.09, 3.94, 24.34], [-0.32, 7.32, 44.46], [5.07, 8.13, 42.72], [-2.79, 7.47, 42.65], [-1.33, 5.12, 40.83], [2.36, 7.71, 40.58], [3.45, 10.34, 38.77], [3.87, 5.51, 38.77], [-2.9, 7.26, 36.9], [0.72, 9.75, 36.75], [-1.47, 4.74, 34.87], [2.29, 7.64, 34.87], [3.86, 5.53, 32.99], [3.31, 9.96, 32.84], [4.46, 12.68, 30.96], [4.88, 7.85, 30.96], [2.24, 7.53, 29.45], [1.33, 11.81, 28.44], [0.2, 14.81, 26.99], [3.08, 9.51, 27.06], [4.49, 6.85, 26.44], [3.02, 15.05, 44.46], [0.89, 10.07, 42.72], [0.55, 15.2, 42.65], [2.01, 12.85, 40.83], [-1.82, 9.64, 40.58], [-0.72, 12.27, 38.77], [-0.3, 7.44, 38.77], [0.44, 14.99, 36.9], [-3.46, 11.69, 36.75], [1.87, 12.47, 34.87], [-1.88, 9.57, 34.87], [-0.31, 7.46, 32.99], [-0.87, 11.89, 32.84], [0.29, 14.61, 30.96], [0.71, 9.78, 30.96], [-1.97, 9.61, 29.37], [2.13, 1.86, 26.99], [1.41, 5.07, 26.7], [-1.18, 10.77, 26.44], [0.28, 8.07, 26.59], [3.85, 5.39, 44.46], [-3.28, 12.0, 42.72], [1.38, 5.54, 42.65], [2.84, 3.19, 40.83], [6.53, 5.78, 40.58], [0.11, 2.61, 38.77], [3.04, 15.17, 38.77], [1.27, 5.33, 36.9], [4.89, 7.82, 36.75], [2.71, 2.81, 34.87], [6.46, 5.71, 34.87], [3.03, 15.19, 32.99], [-0.03, 2.23, 32.84], [1.12, 4.95, 30.96], [-3.47, 11.71, 30.96], [6.52, 5.64, 29.2], [-1.82, 4.35, 28.84], [-2.23, 6.03, 25.74], [7.33, 5.79, 25.62], [3.52, 14.63, 26.47]], "relaxed_positions_A": [[-1.04, 7.32, 6.74], [2.79, 8.81, 7.4], [3.45, 10.64, 7.07], [1.18, 10.21, 8.08], [-0.04, 6.25, 8.11], [1.57, 7.55, 8.57], [-1.07, 8.64, 9.03], [0.1, 9.93, 9.43], [3.98, 11.16, 9.99], [-0.98, 6.18, 10.0], [2.49, 7.44, 10.51], [1.12, 9.4, 10.76], [3.47, 8.96, 11.54], [2.52, 10.9, 11.67], [0.98, 7.02, 11.82], [-1.44, 6.56, 12.54], [0.0, 8.54, 12.78], [1.52, 9.82, 13.26], [3.94, 10.67, 13.35], [2.5, 6.18, 13.91], [1.44, 7.49, 14.47], [-0.99, 8.34, 14.56], [2.5, 9.62, 15.04], [-1.44, 5.8, 15.28], [3.49, 11.14, 16.0], [0.0, 7.26, 16.17], [0.99, 9.19, 16.34], [3.57, 8.73, 17.06], [0.0, 10.7, 17.3], [-0.99, 6.19, 17.78], [1.44, 7.04, 17.87], [2.5, 8.35, 18.43], [1.43, 9.64, 19.0], [4.0, 10.54, 19.12], [-0.0, 6.03, 19.56], [-1.38, 7.94, 19.73], [0.98, 7.53, 20.6], [-0.01, 9.47, 20.7], [0.97, 11.38, 20.89], [3.6, 10.92, 21.71], [2.54, 6.91, 21.8], [-1.12, 8.42, 22.17], [1.23, 9.46, 22.63], [2.6, 10.52, 23.15], [-0.81, 6.15, 23.49], [1.71, 7.0, 23.57], [0.09, 8.07, 23.79], [3.55, 9.81, 24.49], [1.46, 13.12, 6.74], [-2.21, 8.81, 7.4], [-1.56, 10.64, 7.07], [-3.82, 10.21, 8.08], [2.46, 12.05, 8.11], [4.07, 13.35, 8.57], [1.43, 14.44, 9.03], [2.61, 15.73, 9.43], [-1.03, 11.16, 9.99], [1.53, 11.98, 10.0], [-2.52, 7.44, 10.51], [-3.89, 9.4, 10.76], [-1.54, 8.96, 11.54], [-2.49, 10.9, 11.67], [3.49, 12.82, 11.82], [1.07, 12.36, 12.54], [2.5, 14.33, 12.78], [-3.49, 9.82, 13.26], [-1.07, 10.67, 13.35], [-2.5, 6.18, 13.91], [3.94, 13.28, 14.47], [1.52, 14.13, 14.56], [-2.5, 9.62, 15.04], [1.07, 11.59, 15.28], [-1.52, 11.14, 16.0], [2.5, 13.06, 16.17], [3.49, 14.98, 16.34], [-1.44, 8.73, 17.06], [2.5, 16.5, 17.3], [1.52, 11.99, 17.78], [3.94, 12.84, 17.87], [-2.5, 8.35, 18.43], [-3.57, 9.65, 19.0], [-0.99, 10.54, 19.12], [2.46, 11.85, 19.58], [1.19, 13.77, 19.68], [3.51, 13.33, 20.6], [2.49, 15.23, 20.67], [-4.01, 11.35, 20.88], [-1.46, 10.94, 21.69], [-2.49, 6.97, 21.86], [1.35, 14.18, 22.21], [-3.77, 9.37, 22.59], [-2.46, 10.48, 23.09], [1.67, 11.98, 23.62], [4.16, 12.79, 23.64], [2.55, 13.89, 23.86], [-1.37, 9.87, 24.32], [1.46, 1.52, 6.74], [0.29, 14.6, 7.4], [5.96, 4.84, 7.07], [3.69, 4.41, 8.08], [-2.55, 12.05, 8.11], [-0.93, 13.35, 8.57], [1.43, 2.84, 9.03], [2.61, 4.14, 9.43], [6.49, 5.36, 9.99], [-3.48, 11.98, 10.0], [-0.01, 13.24, 10.51], [3.62, 3.61, 10.76], [0.96, 14.76, 11.54], [5.02, 5.1, 11.67], [-1.52, 12.82, 11.82], [-3.94, 12.36, 12.54], [2.5, 2.74, 12.78], [4.02, 4.03, 13.26], [1.44, 16.47, 13.35], [0.0, 11.98, 13.91], [-1.07, 13.28, 14.47], [1.52, 2.54, 14.56], [0.0, 15.42, 15.04], [-3.94, 11.59, 15.28], [5.99, 5.34, 16.0], [-2.5, 13.06, 16.17], [3.49, 3.39, 16.34], [1.07, 14.53, 17.06], [2.5, 4.91, 17.3], [-3.49, 11.99, 17.78], [-1.07, 12.84, 17.87], [0.0, 14.14, 18.43], [3.93, 3.84, 18.96], [1.52, 16.33, 19.1], [-2.51, 11.84, 19.58], [1.12, 2.14, 19.73], [-1.44, 13.32, 20.59], [2.49, 3.6, 20.67], [3.52, 5.45, 20.78], [6.13, 5.07, 21.64], [-0.06, 12.75, 22.03], [1.44, 2.43, 22.19], [3.72, 3.51, 22.63], [5.06, 4.64, 23.0], [-3.45, 11.86, 23.72], [-0.94, 12.81, 23.83], [2.38, 2.28, 23.96], [1.04, 15.71, 24.36], [3.97, 7.32, 6.74], [0.29, 3.01, 7.4], [0.95, 4.84, 7.07], [-1.32, 4.41, 8.08], [4.97, 6.25, 8.11], [6.58, 7.55, 8.57], [3.94, 8.64, 9.03], [5.11, 9.93, 9.43], [1.48, 5.36, 9.99], [4.03, 6.18, 10.0], [-0.01, 1.65, 10.51], [-1.39, 3.61, 10.76], [0.96, 3.16, 11.54], [0.01, 5.1, 11.67], [5.99, 7.02, 11.82], [3.57, 6.56, 12.54], [5.01, 8.54, 12.78], [-0.99, 4.03, 13.26], [1.44, 4.87, 13.35], [0.0, 0.39, 13.91], [6.44, 7.49, 14.47], [4.02, 8.34, 14.56], [0.0, 3.82, 15.04], [3.57, 5.8, 15.28], [0.99, 5.34, 16.0], [5.01, 7.26, 16.17], [5.99, 9.19, 16.34], [1.07, 2.93, 17.06], [5.01, 10.7, 17.3], [4.02, 6.19, 17.78], [6.44, 7.04, 17.87], [0.0, 2.55, 18.43], [-1.09, 3.83, 18.98], [1.5, 4.72, 19.08], [5.01, 6.02, 19.53], [3.62, 7.92, 19.73], [5.98, 7.52, 20.62], [4.97, 9.46, 20.7], [-1.49, 5.52, 20.85], [1.1, 5.02, 21.62], [-0.08, 1.16, 21.89], [3.81, 8.46, 22.18], [-1.27, 3.54, 22.61], [0.07, 4.67, 23.05], [4.2, 6.17, 23.2], [6.64, 7.06, 23.79], [4.83, 8.03, 23.85], [1.05, 3.96, 24.32], [-0.35, 7.27, 44.55], [5.04, 8.09, 42.81], [-2.82, 7.42, 42.74], [-1.36, 5.07, 40.92], [2.33, 7.66, 40.67], [3.43, 10.29, 38.87], [3.84, 5.46, 38.86], [-2.93, 7.22, 36.99], [0.69, 9.71, 36.84], [-1.5, 4.7, 34.96], [2.26, 7.6, 34.96], [3.84, 5.49, 33.08], [3.28, 9.91, 32.93], [4.44, 12.63, 31.06], [4.85, 7.8, 31.05], [2.2, 7.47, 29.51], [1.26, 11.8, 28.47], [0.18, 14.82, 27.1], [3.06, 9.47, 27.22], [4.33, 6.8, 26.37], [2.99, 15.0, 44.55], [0.87, 10.02, 42.81], [0.52, 15.15, 42.74], [1.98, 12.8, 40.92], [-1.84, 9.6, 40.67], [-0.75, 12.22, 38.87], [-0.33, 7.39, 38.86], [0.41, 14.94, 36.99], [-3.49, 11.64, 36.84], [1.84, 12.43, 34.96], [-1.91, 9.53, 34.96], [-0.34, 7.42, 33.08], [-0.89, 11.84, 32.93], [0.26, 14.56, 31.06], [0.68, 9.73, 31.05], [-2.0, 9.55, 29.43], [2.13, 1.88, 26.93], [1.29, 5.03, 26.78], [-1.23, 10.72, 26.53], [0.26, 8.06, 26.58], [3.82, 5.34, 44.55], [-3.31, 11.95, 42.81], [1.36, 5.49, 42.74], [2.82, 3.14, 40.92], [6.51, 5.73, 40.67], [0.09, 2.56, 38.87], [3.01, 15.12, 38.86], [1.24, 5.28, 36.99], [4.86, 7.78, 36.84], [2.68, 2.77, 34.96], [6.44, 5.67, 34.96], [3.0, 15.15, 33.08], [-0.06, 2.18, 32.93], [1.1, 4.9, 31.06], [-3.49, 11.66, 31.05], [6.5, 5.63, 29.22], [-1.82, 4.32, 28.84], [-2.29, 6.03, 25.76], [7.24, 5.84, 25.71], [3.48, 14.65, 26.46]], "largest_force_eV_per_A": 0.028}, "notes_on_the_results": {"warnings": ["KLaTe₂'s bare levels, and so the dipole, are those of its partly filled plane, and may be far from a real surface's. So may the line-up, where the crystals hardly bond.", "The joined cell has rearranged, moving an atom of K in KLaTe₂ by 4.0 Å, and another search could end elsewhere.", "Another arrangement ties with the reported one, so its values could have come first.", "The comparison with measurements was made on an earlier build than this pair's runs, and wasn't repeated on theirs."]}, "run_times": ["structure search with the learned potential PET-MAD and D3 (252 atoms): 804 s on 16 vCPUs (Intel Xeon).", "r²SCAN+rVV10 potentials and edges of a bulk crystal in our DFT code, 2 runs (4 to 12 atoms): 5 to 9 s each on 16 vCPUs (AMD EPYC, Intel Xeon).", "HSE06 band edges of a bulk crystal in our DFT code, 2 runs (4 to 12 atoms): 9 to 13 s each on 16 vCPUs (AMD EPYC).", "r²SCAN+rVV10 relaxation of a slab in our DFT code, 5 runs (60 to 252 atoms): 55 to 2,037 s each on 16 vCPUs (AMD EPYC, Intel Xeon).", "r²SCAN+rVV10 single point of a slab in our DFT code, 5 runs (60 to 252 atoms): 25 to 394 s each on 16 vCPUs (AMD EPYC, Intel Xeon).", "structure search with the learned potential PET-MAD and D3 (252 atoms): 886 s on 16 vCPUs (Intel Xeon).", "r²SCAN+rVV10 single point of a slab in our DFT code, 4 runs (192 to 252 atoms): 43 to 716 s each on 16 vCPUs (AMD EPYC, Intel Xeon).", "r²SCAN+rVV10 single point of a slab in our DFT code (60 atoms): 91 s on 8 vCPUs (Intel Xeon).", "potentials and band edges of a bulk crystal in our DFT code, in r²SCAN+rVV10, 2 runs (4 to 12 atoms): 6 to 9 s each on 16 vCPUs (Intel Xeon).", "r²SCAN+rVV10 relaxation of a slab in our DFT code (252 atoms): 491 s on 32 vCPUs (AMD EPYC).", "r²SCAN+rVV10 relaxation of a slab in our DFT code (192 atoms): 109 s on 16 vCPUs (AMD EPYC).", "energies of bare slabs, with their faces cut and relaxed, in the learned potential PET-MAD with D3 (192 atoms): 57 s on 4 vCPUs (AMD EPYC).", "HSE06 band edges of Zr₃GeO₈, at listed points and over the zone, in our DFT code (12 atoms): 20 s on 16 vCPUs (AMD EPYC).", "HSE06 band edges of KLaTe₂, at listed points and over the zone, in our DFT code (4 atoms): 19 s on 16 vCPUs (AMD EPYC)."]}